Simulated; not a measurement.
{"subject": "Diffusion of Mg in place of Cu, with one Cu vacancy, along the (211) twin boundary of CuAl2 (θ phase)", "series": ["Vacancies, alone or with a guest, diffusing along the (211) twin boundary of CuAl2 (θ phase), in which the moving element changes", "Diffusion of Mg in place of Cu, with one Cu vacancy, along grain boundaries of CuAl2 (θ phase), in which the boundary changes"], "method": "Plane-wave PAW r²SCAN, at a cutoff of 450 eV, with no spin–orbit coupling, zero-point energy, tunnelling or entropy. The periodic cell has 144 sites and one defect, 8.4 Å from its images. Its size is fixed, as are the atoms at its second boundary, 14.1 Å away. The perfect crystal's cell has 96 sites, and meshes that are about as dense. A learned potential proposed the defect's forms and the hops between them, some of several atoms at once, within about 4.5 Å of the boundary. An optimiser of ours then relaxed on r²SCAN's forces the forms that might be lowest, and the forms and saddles of the lowest routes, aiming at 0.03 eV/Å, on 5 k-points and with a Gaussian smearing of 0.25 eV. Those runs had no spin. It passed by those of the host's hops that the potential, corrected by the case's DFT results, put about 0.3 eV or more under their route's top. Hops in which atoms pass from site to site in a ring round the cell, or that take an antisite about half its width from the rest of the defect, were left out. Each relaxed hop was traced from end to end, in steps that move no atom by more than about 1 Å, so a short one may have no points but its ends and its top. No frequencies were calculated. Each energy is a single point on 27 k-points, with a search for lower electronic states, extrapolated from a smearing of 0.15 eV. There the program solves a few k-points and interpolates to the rest, and the search's trials take a coarser mesh. The other methods are such single points on r²SCAN's deciding structures, on 27 k-points, scaled to their own volume of CuAl2: PBEsol (360 eV, lengths × 1.0011) and RPBE (360 eV, lengths × 1.0199). Lengths, charges and moments are r²SCAN's. A route is a chain of hops that carries Mg on without end, at least partly along the named direction, and its migration barrier is its highest point over that defect's lowest form. A guest and its vacancy or extra atom travel together, within about half the cell's width, so routes on which they part are left out. Of the host's atoms only Cu was sent from site to site, so forms and routes with antisites weren't sought, though any that turned up count. They could raise or lower the barrier. Each migration barrier counts from the lowest state in its own cell, so where the boundary binds the mover it can have a higher one than the crystal and still carry more.", "known_errors": "In random cases without a gap, a second search, twice as hard and on another potential, changed the easiest direction's value by 0.03 eV on average (2% of the mean value), and by over 0.1 eV in 4 of 32, and the other direction's by 0.02 eV on average (1% of the mean value), and by over 0.1 eV in 3 of 32. In tests, mostly of metals' grain boundaries, a new search in a cell of about twice the area changed the easiest direction's value by 0.15 eV on average (8% of the mean value), and by over 0.1 eV in 7 of 12, and the other direction's by 0.13 eV on average (6% of the mean value), and by over 0.1 eV in 3 of 11. One ordered boundary or interface at 0 K isn't a real one, which is more disordered and has many routes. ", "lab_check": "Too few measurements could be compared to pass or fail our migration barriers in conducting compounds. The mean error of r²SCAN was 1.56 eV for 3 loosely measured activation energies of guests in films of TiN (205% of their size, with all of ours too high). Such measurements disagree widely, and a film may have open gaps between its grains.", "clean_boundary": {"method": "r²SCAN", "crystal": "θ phase", "disorientation_deg": 68.16, "energy_J_m2": 0.283, "excess_volume_A": -0.0, "work_of_separation_J_m2": 2.2, "roomiest_hole_radius_A": 2.11, "roomiest_hole_radius_in_the_bulk_A": 1.85, "repeat_in_coincidence_cells": 1, "found_by": "A search of 873 trials on interatomic potentials, ranked by the learned PET-MAD, varied the grains' slide, the boundary's number of atoms and its repeat, at the crystal's composition. r²SCAN relaxed the lowest candidates, and this is the lowest of those that ended soundly, or the simplest that ties with it."}, "doubts": ["At the boundary a lone Cu vacancy's lowest route passes through antisites in r²SCAN. Those weren't sought systematically beside the guest, so the guest's barrier may be too high, and its values don't compare with that vacancy's.", "Some of these results are doubtful; see the notes after them."], "in_the_perfect_crystal": [{"defect": "Mg in place of Cu, with one Cu vacancy", "searched": {"PET-MAD": {"starts": 111, "forms": 48, "paths": 274}, "r²SCAN": {"forms": 16, "paths": 9, "further_tops_looked_at": 1}}, "forms": [{"form": "A", "Mg": {"neighbours_A": {"Cu": [2.59, 2.63, 2.7], "Al": [2.73, 2.85, 2.94, 2.97, 3.02, 3.04, 3.05, 3.06, 3.08, 3.25]}, "next_atom_beyond_those_A": 3.3, "Voronoi_volume_A3": 16.8, "from_the_nearest_Cu_site_A": 2.54, "Bader_charge_e": 1.57}, "antisites": ["Al on Cu, 6.5 Å from the empty site", "Mg on Al, 4.2 Å from the empty site"], "element_of_the_empty_site": "Cu", "emptiest_Cu_site_before_it_was_emptied": {"neighbours_A": {"Cu": [2.4, 2.4], "Al": [2.56, 2.56, 2.56, 2.56, 2.56, 2.56, 2.56, 2.56]}, "next_atom_beyond_those_A": 4.24, "Voronoi_volume_A3": 12.1}, "nearest_atom_to_that_site_now_A": 0.05, "Mg_to_that_A": 2.68, "host_atoms_well_off_their_sites": 1, "over_the_lowest_form_eV": {"r²SCAN": 0.0}}, {"form": "B", "Mg": {"neighbours_A": {"Cu": [2.54, 2.7], "Al": [2.79, 2.87, 2.9, 2.91, 3.01, 3.03, 3.07, 3.1, 3.1]}, "next_atom_beyond_those_A": 3.29, "Voronoi_volume_A3": 18.0, "from_the_nearest_Cu_site_A": 2.31, "Bader_charge_e": 1.55}, "antisites": ["Al on Cu, 4.9 Å from the empty site", "Mg on Al, 2.6 Å from the empty site"], "element_of_the_empty_site": "Cu", "emptiest_Cu_site_before_it_was_emptied": {"neighbours_A": {"Cu": [2.4, 2.4], "Al": [2.56, 2.56, 2.56, 2.56, 2.56, 2.56, 2.56, 2.56]}, "next_atom_beyond_those_A": 4.24, "Voronoi_volume_A3": 12.1}, "nearest_atom_to_that_site_now_A": 0.03, "Mg_to_that_A": 2.8, "host_atoms_well_off_their_sites": 1, "over_the_lowest_form_eV": {"r²SCAN": 0.01}}, {"form": "C", "Mg": {"neighbours_A": {"Cu": [2.53, 2.76], "Al": [2.72, 2.88, 2.92, 2.95, 2.96, 3.01, 3.02, 3.13, 3.14, 3.16, 3.33, 3.39]}, "next_atom_beyond_those_A": 4.07, "Voronoi_volume_A3": 17.8, "from_the_nearest_Cu_site_A": 2.39, "Bader_charge_e": 1.55}, "antisites": ["Al on Cu, 4.2 Å from the empty site", "Mg on Al, 2.6 Å from the empty site"], "element_of_the_empty_site": "Cu", "emptiest_Cu_site_before_it_was_emptied": {"neighbours_A": {"Cu": [2.4, 2.4], "Al": [2.56, 2.56, 2.56, 2.56, 2.56, 2.56, 2.56, 2.56]}, "next_atom_beyond_those_A": 4.24, "Voronoi_volume_A3": 12.1}, "nearest_atom_to_that_site_now_A": 0.04, "Mg_to_that_A": 2.69, "host_atoms_well_off_their_sites": 1, "over_the_lowest_form_eV": {"r²SCAN": 0.03}}, {"form": "D", "Mg": {"neighbours_A": {"Cu": [2.55, 2.63, 2.65], "Al": [2.76, 2.93, 2.94, 2.94, 3.05, 3.06, 3.15, 3.21]}, "next_atom_beyond_those_A": 3.26, "Voronoi_volume_A3": 18.4, "from_the_nearest_Cu_site_A": 2.37, "Bader_charge_e": 1.56}, "antisites": ["Al on Cu, 2.6 Å from the empty site", "Al on Cu, 4.2 Å from the empty site", "Mg on Al, 2.9 Å from the empty site"], "element_of_the_empty_site": "Al", "emptiest_Cu_site_before_it_was_emptied": {"neighbours_A": {"Cu": [2.4, 2.4], "Al": [2.56, 2.56, 2.56, 2.56, 2.56, 2.56, 2.56, 2.56]}, "next_atom_beyond_those_A": 4.24, "Voronoi_volume_A3": 12.1}, "nearest_atom_to_that_site_now_A": 0.06, "Mg_to_that_A": 2.7, "host_atoms_well_off_their_sites": 2, "over_the_lowest_form_eV": {"r²SCAN": 0.69}}], "main_hops": [{"hop": 1, "between_forms": ["one that isn't listed", "one that isn't listed"], "atoms_that_move_A": [["Cu", 2.31]], "Cu_at_the_top": {"neighbours_A": {"Al": [2.42, 2.43, 2.43, 2.43]}, "next_atom_beyond_those_A": 3.09, "Voronoi_volume_A3": 16.1}, "top_over_the_lowest_form_eV": {"r²SCAN": 0.9}}, {"hop": 2, "between_forms": ["one that isn't listed", "D"], "atoms_that_move_A": [["Al", 2.29]], "Al_at_the_top": {"neighbours_A": {"Cu": [2.38, 2.75], "Al": [2.57, 2.6, 2.68, 2.71]}, "next_atom_beyond_those_A": 3.23, "Voronoi_volume_A3": 18.1}, "top_over_the_lowest_form_eV": {"r²SCAN": 0.9}}, {"hop": 3, "between_forms": ["D", "D"], "atoms_that_move_A": [["Mg", 2.31]], "Mg_at_the_top": {"neighbours_A": {"Cu": [2.41, 2.46]}, "next_atom_beyond_those_A": 2.82, "Voronoi_volume_A3": 19.7, "Bader_charge_e": 1.56}, "top_over_its_two_ends_eV": {"r²SCAN": [0.26, 0.26]}, "top_over_the_lowest_form_eV": {"r²SCAN": 0.95}}], "lowest_route_in_any_direction": {"hops_in_a_repeat": 12, "repeat_A": 4.8, "highest_hop": 3, "migration_barrier_eV": {"r²SCAN": 0.95, "PBEsol": 1.02, "RPBE": 0.87}}}], "at_the_boundary": [{"defect": "Mg in place of Cu, with one Cu vacancy", "searched": {"PET-MAD": {"starts": 542, "forms": 332, "paths": 591}, "r²SCAN": {"forms": 12, "paths": 6, "further_tops_looked_at": 9}}, "forms": [{"form": "A", "Mg": {"height_A": 1.01, "neighbours_A": {"Cu": [2.56, 2.69, 2.69, 3.1, 3.32], "Al": [2.76, 2.86, 2.92, 2.95, 2.98, 3.03, 3.05, 3.09, 3.19, 3.22]}, "next_atom_beyond_those_A": 4.18, "Voronoi_volume_A3": 17.0, "from_the_nearest_Cu_site_A": 2.42, "Bader_charge_e": 1.58}, "antisites": ["Al on Cu, 2.5 Å from the empty site", "Mg on Al, 2.5 Å from the empty site"], "element_of_the_empty_site": "Cu", "emptiest_Cu_site_before_it_was_emptied": {"height_A": 0.71, "neighbours_A": {"Cu": [2.38, 2.42, 2.47], "Al": [2.54, 2.55, 2.56, 2.57, 2.64, 2.67, 2.78]}, "next_atom_beyond_those_A": 3.09, "Voronoi_volume_A3": 12.7}, "nearest_atom_to_that_site_now_A": 0.42, "Mg_to_that_A": 2.83, "host_atoms_well_off_their_sites": 1, "over_the_lowest_form_eV": {"r²SCAN": 0.0}}, {"form": "B", "Mg": {"height_A": 0.98, "neighbours_A": {"Cu": [2.55, 2.66, 2.66, 2.89, 3.26], "Al": [2.78, 2.91, 2.93, 2.93, 2.99, 3.02, 3.03, 3.03, 3.23, 3.28]}, "next_atom_beyond_those_A": 4.21, "Voronoi_volume_A3": 16.6, "from_the_nearest_Cu_site_A": 2.43, "Bader_charge_e": 1.58}, "antisites": ["Al on Cu, 2.5 Å from the empty site", "Mg on Al, 2.6 Å from the empty site"], "element_of_the_empty_site": "Cu", "emptiest_Cu_site_before_it_was_emptied": {"height_A": 1.74, "neighbours_A": {"Cu": [2.42, 2.47, 2.56], "Al": [2.46, 2.49, 2.49, 2.51, 2.52, 2.52, 2.63]}, "next_atom_beyond_those_A": 3.93, "Voronoi_volume_A3": 11.9}, "nearest_atom_to_that_site_now_A": 2.13, "Mg_to_that_A": 2.57, "host_atoms_well_off_their_sites": 1, "over_the_lowest_form_eV": {"r²SCAN": 0.06}}, {"form": "C", "Mg": {"height_A": 1.07, "neighbours_A": {"Cu": [2.62, 2.66, 2.73, 2.98, 3.41], "Al": [2.86, 2.9, 2.9, 2.93, 2.98, 3.01, 3.04, 3.08, 3.22, 3.28]}, "next_atom_beyond_those_A": 3.97, "Voronoi_volume_A3": 17.3, "from_the_nearest_Cu_site_A": 2.32, "Bader_charge_e": 1.58}, "antisites": ["Al on Cu, 4.2 Å from the empty site", "Mg on Al, 2.5 Å from the empty site"], "element_of_the_empty_site": "Cu", "emptiest_Cu_site_before_it_was_emptied": {"height_A": 0.71, "neighbours_A": {"Cu": [2.38, 2.42, 2.47], "Al": [2.54, 2.55, 2.56, 2.57, 2.64, 2.67, 2.78]}, "next_atom_beyond_those_A": 3.09, "Voronoi_volume_A3": 12.7}, "nearest_atom_to_that_site_now_A": 0.25, "Mg_to_that_A": 3.26, "host_atoms_well_off_their_sites": 1, "over_the_lowest_form_eV": {"r²SCAN": 0.06}}, {"form": "D", "Mg": {"height_A": 1.17, "neighbours_A": {"Cu": [2.58, 2.58, 2.7], "Al": [2.64, 2.65, 2.9, 2.97, 3.03, 3.04, 3.09, 3.1, 3.15, 3.27, 3.33]}, "next_atom_beyond_those_A": 3.78, "Voronoi_volume_A3": 16.6, "from_the_nearest_Cu_site_A": 2.51, "Bader_charge_e": 1.57}, "antisites": ["Al on Cu, 5.6 Å from the empty site", "Mg on Al, 4.1 Å from the empty site"], "element_of_the_empty_site": "Cu", "emptiest_Cu_site_before_it_was_emptied": {"height_A": 1.82, "neighbours_A": {"Cu": [2.38, 2.46], "Al": [2.49, 2.52, 2.55, 2.57, 2.57, 2.61, 2.62, 2.71]}, "next_atom_beyond_those_A": 3.57, "Voronoi_volume_A3": 12.7}, "nearest_atom_to_that_site_now_A": 0.09, "Mg_to_that_A": 2.57, "host_atoms_well_off_their_sites": 1, "over_the_lowest_form_eV": {"r²SCAN": 0.56}}, {"form": "E", "Mg": {"height_A": 0.87, "neighbours_A": {"Cu": [2.59, 2.66, 2.77, 2.85, 2.92], "Al": [2.73, 2.78, 2.94, 2.94, 2.96, 2.99, 3.0, 3.04]}, "next_atom_beyond_those_A": 3.35, "Voronoi_volume_A3": 16.4, "from_the_nearest_Cu_site_A": 2.46, "Bader_charge_e": 1.59}, "antisites": ["Al on Cu, 2.5 Å from the empty site", "Al on Cu, 4.1 Å from the empty site", "Mg on Al, 3.1 Å from the empty site"], "element_of_the_empty_site": "Al", "emptiest_Cu_site_before_it_was_emptied": {"height_A": 1.74, "neighbours_A": {"Cu": [2.42, 2.47, 2.56], "Al": [2.46, 2.49, 2.49, 2.51, 2.52, 2.52, 2.63]}, "next_atom_beyond_those_A": 3.93, "Voronoi_volume_A3": 11.9}, "nearest_atom_to_that_site_now_A": 0.1, "Mg_to_that_A": 2.77, "host_atoms_well_off_their_sites": 2, "over_the_lowest_form_eV": {"r²SCAN": 0.71}}], "main_hops": [{"hop": 1, "between_forms": ["one that isn't listed", "one that isn't listed"], "atoms_that_move_A": [["Mg", 2.51], ["Al", 2.28], ["Al", 1.24]], "Mg_at_the_top": {"height_A": 1.43, "neighbours_A": {"Cu": [2.47, 2.61], "Al": [2.75, 2.76, 2.85, 2.85, 2.91, 2.91, 2.97, 3.1]}, "next_atom_beyond_those_A": 3.18, "Voronoi_volume_A3": 17.4}, "top_over_the_lowest_form_eV": {"r²SCAN": 1.77}}, {"hop": 2, "between_forms": ["one that isn't listed", "one that isn't listed"], "atoms_that_move_A": [["Mg", 3.13], ["Al", 2.7], ["Al", 2.58], ["Cu", 2.53]], "Mg_at_the_top": {"height_A": 1.59, "neighbours_A": {"Cu": [2.44, 2.74], "Al": [2.51, 2.54, 2.66, 2.73, 2.83, 2.84, 2.85, 2.85, 3.09]}, "next_atom_beyond_those_A": 3.66, "Voronoi_volume_A3": 15.0}, "top_over_the_lowest_form_eV": {"r²SCAN": 1.82}}, {"hop": 3, "between_forms": ["E", "D"], "atoms_that_move_A": [["Mg", 2.84], ["Al", 2.29]], "Mg_at_the_top": {"height_A": 0.24, "neighbours_A": {"Cu": [2.6], "Al": [2.61, 2.62, 2.7, 2.71, 2.96, 3.02, 3.2]}, "next_atom_beyond_those_A": 3.27, "Voronoi_volume_A3": 19.5}, "top_over_its_two_ends_eV": {"r²SCAN": [1.13, 1.28]}, "top_over_the_lowest_form_eV": {"r²SCAN": 1.84}}], "lowest_route_along_[01-1]": {"highest_hop": 3, "migration_barrier_eV": {"r²SCAN": 1.84, "PBEsol": 1.85, "RPBE": 1.59}}, "lowest_route_along_the_normal_to_[01-1]": {"highest_hop": 3, "migration_barrier_eV": {"r²SCAN": 1.84, "PBEsol": 1.85, "RPBE": 1.59}}}], "result": {"in the perfect crystal": {"migration_barrier_eV": {"r²SCAN": 0.95, "PBEsol": 1.02, "RPBE": 0.87}}, "along [01-1]": {"migration_barrier_eV": {"r²SCAN": 1.84, "PBEsol": 1.85, "RPBE": 1.59}}, "along the normal to [01-1]": {"migration_barrier_eV": {"r²SCAN": 1.84, "PBEsol": 1.85, "RPBE": 1.59}}, "segregation_energy_eV_negative_if_bound": {"r²SCAN": -0.95, "PBEsol": -0.92, "RPBE": -0.83}, "easiest_top_over_the_lowest_state_in_the_perfect_crystal_eV": {"r²SCAN": 0.89, "PBEsol": 0.93, "RPBE": 0.77}, "easiest_direction_less_the_perfect_crystal_eV": {"r²SCAN": 0.89, "PBEsol": 0.83, "RPBE": 0.72}, "agreement": "The methods agree on the sign. In r²SCAN, PBEsol and RPBE the migration barrier is higher along the boundary. They span 0.17 eV, or 19% of the largest.", "with_the_segregation_energy_counted": {"about": "That difference plus the segregation energy is the change in the activation energy of the flux that this defect carries, while it's dilute and in equilibrium with the perfect crystal. A strongly bound one soon fills its sites, and then gains less. Another defect may carry more.", "easiest_direction_less_the_perfect_crystal_eV": {"r²SCAN": -0.06, "PBEsol": -0.09, "RPBE": -0.11}, "agreement": "The methods agree on the sign. In r²SCAN, PBEsol and RPBE that flux has a lower activation energy along the boundary. They span 0.05 eV, or 45% of the largest."}, "log10_rates": {"about": "The common logarithm of (kT/h) exp(−E/kT), per second, with that migration barrier as E. The prefactor is assumed, and entropies and correlation are left out, so it may be off by a few powers of ten. It's for a defect that is already there.", "at_100_C": {"easiest direction": {"r²SCAN": -12.0, "PBEsol": -12.1, "RPBE": -8.6, "spread": 3.5}, "perfect crystal": {"r²SCAN": 0.1, "PBEsol": -0.9, "RPBE": 1.1, "spread": 2.0}}, "at_400_C": {"easiest direction": {"r²SCAN": -0.6, "PBEsol": -0.7, "RPBE": 1.2, "spread": 1.9}, "perfect crystal": {"r²SCAN": 6.0, "PBEsol": 5.5, "RPBE": 6.6, "spread": 1.1}}}}, "structures": {"of": "Mg in place of Cu, with one Cu vacancy, at the boundary, relaxed in r²SCAN", "cell_A": [[6.8402, -4.8015, 0.0], [1.689, 9.603, 0.0], [0.0, 0.0, 28.1067]], "boundary_at_z_A": 14.05, "symbols": "Al Al Al Al Al Al Al Al Al Al Al Al Al Al Al Al Cu Cu Cu Cu Cu Cu Cu Cu Al Al Al Al Al Al Al Al Al Al Al Al Al Al Al Al Al Al Al Al Al Al Al Al Al Al Al Al Al Al Al Al Al Al Al Al Al Al Al Al Al Al Al Al Al Al Al Al Al Al Al Al Al Al Al Al Al Al Al Al Al Al Al Al Al Al Al Al Al Al Al Al Al Al Al Al Al Al Al Al Cu Cu Cu Cu Cu Cu Cu Cu Cu Cu Cu Cu Cu Cu Cu Cu Cu Cu Cu Cu Cu Cu Cu Cu Cu Cu Cu Cu Cu Cu Cu Cu Cu Cu Cu Cu Cu Cu Mg", "lowest_form_A": [[5.3, 4.05, 1.02], [6.82, 1.18, 1.32], [2.38, 4.43, 1.5], [3.8, 1.88, 1.7], [5.43, 0.67, 26.75], [0.71, 0.08, 27.03], [3.82, 3.08, 27.09], [7.02, 2.82, 27.39], [6.14, 8.85, 1.02], [7.67, 5.98, 1.32], [3.22, 9.23, 1.5], [4.64, 6.68, 1.7], [6.27, 5.47, 26.75], [1.55, 4.88, 27.03], [4.67, 7.88, 27.09], [7.87, 7.62, 27.39], [1.46, 2.08, 0.71], [7.63, 3.55, 1.82], [1.59, 2.34, 26.37], [3.09, 0.71, 27.65], [2.31, 6.88, 0.71], [8.48, 8.35, 1.82], [2.43, 7.14, 26.37], [3.93, 5.51, 27.65], [1.46, 2.06, 3.27], [3.86, 4.24, 3.67], [6.16, 2.62, 3.71], [8.49, 4.72, 4.0], [5.32, 0.24, 5.62], [7.66, 2.39, 5.92], [2.34, 0.77, 6.06], [4.67, 2.92, 6.35], [2.33, 3.2, 7.96], [3.85, 0.55, 8.28], [7.0, 3.71, 8.35], [0.85, 1.06, 8.66], [6.22, 1.44, 10.32], [0.83, 3.51, 10.54], [3.2, 1.87, 10.71], [5.49, 4.0, 11.12], [3.1, 4.19, 12.68], [6.99, 2.49, 14.43], [4.76, 1.76, 12.94], [1.54, 2.06, 13.27], [3.2, 0.75, 15.05], [1.62, 3.54, 15.43], [6.05, 0.2, 15.59], [4.63, 2.91, 15.77], [7.0, 2.69, 17.31], [4.62, 0.55, 17.76], [2.31, 2.13, 17.76], [0.01, 0.02, 18.07], [3.18, 4.56, 19.67], [0.86, 2.41, 20.0], [6.19, 4.03, 20.11], [3.85, 1.87, 20.42], [6.22, 1.64, 22.02], [4.72, 4.28, 22.36], [1.54, 1.09, 22.41], [7.71, 3.78, 22.76], [2.4, 3.49, 24.32], [7.73, 1.4, 24.61], [5.36, 2.99, 24.81], [3.06, 0.79, 25.09], [2.31, 6.86, 3.27], [4.7, 9.04, 3.68], [7.01, 7.42, 3.71], [9.33, 9.52, 4.0], [6.17, 5.04, 5.62], [8.51, 7.19, 5.93], [3.18, 5.56, 6.07], [5.52, 7.71, 6.35], [3.17, 7.97, 7.96], [4.68, 5.33, 8.3], [7.85, 8.52, 8.35], [1.67, 5.86, 8.71], [7.0, 6.1, 10.28], [1.71, 8.23, 10.53], [4.07, 6.64, 10.73], [6.4, 8.89, 10.97], [4.06, 9.08, 12.6], [8.74, 9.58, 13.02], [5.58, 6.56, 13.05], [2.58, 6.88, 13.21], [4.03, 5.56, 15.1], [2.49, 8.31, 15.44], [6.9, 5.1, 15.58], [5.53, 7.72, 15.75], [7.87, 7.46, 17.3], [5.45, 5.35, 17.74], [3.15, 6.95, 17.77], [0.81, 4.82, 18.07], [4.05, 9.36, 19.67], [1.7, 7.21, 20.0], [7.03, 8.82, 20.12], [4.7, 6.67, 20.42], [7.07, 6.44, 22.02], [5.56, 9.09, 22.36], [2.39, 5.89, 22.4], [8.55, 8.57, 22.76], [3.24, 8.29, 24.32], [8.57, 6.2, 24.61], [6.2, 7.8, 24.81], [3.9, 5.59, 25.09], [5.33, 0.3, 3.06], [3.82, 1.77, 4.24], [2.31, 3.23, 5.41], [8.52, 4.72, 6.55], [6.17, 1.4, 7.74], [4.67, 2.88, 8.91], [3.17, 4.34, 10.11], [0.84, 1.0, 11.17], [5.41, 4.1, 13.64], [0.82, 1.15, 15.82], [3.13, 4.48, 17.13], [4.67, 3.02, 18.3], [6.2, 1.56, 19.46], [0.01, 0.08, 20.63], [2.37, 3.42, 21.79], [3.88, 1.96, 22.97], [5.38, 0.52, 24.17], [7.74, 3.88, 25.31], [6.18, 5.1, 3.06], [4.66, 6.57, 4.24], [3.16, 8.03, 5.41], [9.36, 9.53, 6.56], [7.03, 6.18, 7.75], [5.52, 7.66, 8.89], [4.06, 9.14, 10.07], [1.63, 5.83, 11.28], [7.82, 7.36, 12.26], [6.32, 8.94, 13.58], [7.84, 7.4, 14.71], [1.62, 5.99, 15.86], [4.01, 9.27, 17.1], [5.53, 7.81, 18.3], [7.05, 6.35, 19.45], [0.85, 4.88, 20.63], [3.22, 8.22, 21.79], [4.73, 6.75, 22.96], [6.23, 5.32, 24.17], [8.59, 8.69, 25.31], [7.95, 4.79, 13.04]], "top_of_the_easiest_route_A": [[5.3, 4.05, 1.02], [6.82, 1.18, 1.32], [2.38, 4.43, 1.5], [3.8, 1.88, 1.7], [5.43, 0.67, 26.75], [0.71, 0.08, 27.03], [3.82, 3.08, 27.09], [7.02, 2.82, 27.39], [6.14, 8.85, 1.02], [7.67, 5.98, 1.32], [3.22, 9.23, 1.5], [4.64, 6.68, 1.7], [6.27, 5.47, 26.75], [1.55, 4.88, 27.03], [4.67, 7.88, 27.09], [7.87, 7.62, 27.39], [1.46, 2.08, 0.71], [7.63, 3.55, 1.82], [1.59, 2.34, 26.37], [3.09, 0.71, 27.65], [2.31, 6.88, 0.71], [8.48, 8.35, 1.82], [2.43, 7.14, 26.37], [3.93, 5.51, 27.65], [1.46, 2.05, 3.26], [3.86, 4.22, 3.67], [6.16, 2.61, 3.7], [8.49, 4.7, 3.99], [5.32, 0.22, 5.6], [7.67, 2.36, 5.91], [2.33, 0.74, 6.04], [4.67, 2.9, 6.33], [2.31, 3.14, 7.94], [3.85, 0.49, 8.25], [6.98, 3.68, 8.31], [0.85, 1.0, 8.66], [6.16, 1.33, 10.26], [0.84, 3.4, 10.55], [3.21, 1.79, 10.71], [5.45, 4.04, 10.98], [3.12, 4.01, 12.62], [7.17, 2.66, 12.44], [4.74, 1.64, 13.01], [1.54, 1.93, 13.29], [3.24, 0.64, 15.02], [1.77, 3.63, 15.3], [6.13, 0.28, 15.56], [4.62, 2.84, 15.77], [7.04, 2.71, 17.3], [4.64, 0.58, 17.74], [2.4, 2.24, 17.89], [-0.05, -0.0, 18.18], [3.21, 4.59, 19.69], [0.84, 2.45, 20.04], [6.21, 4.05, 20.13], [3.88, 1.91, 20.44], [6.23, 1.67, 22.03], [4.73, 4.31, 22.37], [1.55, 1.12, 22.43], [7.72, 3.8, 22.78], [2.4, 3.5, 24.33], [7.72, 1.42, 24.62], [5.36, 3.01, 24.82], [3.06, 0.81, 25.1], [2.31, 6.85, 3.26], [4.71, 9.03, 3.66], [7.01, 7.41, 3.71], [9.34, 9.51, 4.0], [6.17, 5.02, 5.6], [8.52, 7.16, 5.92], [3.18, 5.54, 6.05], [5.54, 7.69, 6.32], [3.2, 7.93, 7.92], [4.68, 5.29, 8.26], [7.87, 8.48, 8.34], [1.68, 5.82, 8.69], [7.04, 6.08, 10.26], [1.77, 8.24, 10.4], [4.08, 6.58, 10.66], [6.44, 8.78, 10.97], [4.14, 8.92, 12.5], [8.76, 9.5, 13.02], [5.67, 6.41, 12.98], [2.78, 6.63, 13.22], [4.09, 5.5, 15.11], [2.52, 10.85, 16.01], [6.75, 5.13, 15.49], [5.54, 7.71, 15.78], [7.81, 7.63, 17.43], [5.49, 5.39, 17.79], [3.15, 7.03, 17.68], [0.89, 4.89, 18.08], [4.04, 9.41, 19.69], [1.74, 7.24, 19.99], [7.04, 8.88, 20.13], [4.69, 6.71, 20.43], [7.07, 6.48, 22.05], [5.57, 9.11, 22.37], [2.4, 5.93, 22.42], [8.56, 8.6, 22.77], [3.25, 8.31, 24.34], [8.57, 6.21, 24.62], [6.21, 7.81, 24.82], [3.9, 5.6, 25.1], [5.33, 0.29, 3.05], [3.81, 1.75, 4.23], [2.32, 3.21, 5.4], [8.52, 4.68, 6.54], [6.17, 1.36, 7.72], [4.66, 2.82, 8.88], [3.15, 4.27, 10.06], [0.82, 0.89, 11.22], [5.42, 4.02, 13.58], [6.9, 2.59, 14.82], [3.17, 4.51, 17.14], [4.72, 3.05, 18.31], [6.23, 1.59, 19.47], [0.02, 0.12, 20.67], [2.38, 3.45, 21.81], [3.9, 1.98, 22.97], [5.39, 0.54, 24.18], [7.74, 3.89, 25.32], [6.18, 5.09, 3.05], [4.66, 6.55, 4.23], [3.16, 8.01, 5.39], [9.36, 9.49, 6.55], [7.03, 6.15, 7.71], [5.54, 7.62, 8.86], [4.08, 9.09, 10.04], [1.65, 5.76, 11.25], [7.86, 7.26, 12.3], [6.36, 8.83, 13.57], [7.9, 7.42, 14.78], [1.73, 6.04, 15.81], [3.99, 9.34, 17.11], [5.49, 7.87, 18.33], [7.03, 6.4, 19.51], [0.88, 4.92, 20.64], [3.22, 8.25, 21.81], [4.73, 6.78, 22.98], [6.23, 5.34, 24.18], [8.59, 8.7, 25.32], [0.42, -0.69, 14.29]]}, "notes_on_the_results": {"doubts": ["For Mg in place of Cu, with one Cu vacancy, at the boundary: its lowest form has an atom on another element's site, and might come apart. Such forms weren't sought systematically, so other cells may have one that was missed. In r²SCAN, at the relaxations' settings, it lies 0.38 eV under the lowest relaxed form with none, from which its barriers would be that much lower. The relaxed hops of its routes don't pass that form, so its barriers assume equilibrium between the forms, and leaving it may take more.", "For Mg in place of Cu, with one Cu vacancy, at the boundary: its route along [01-1] passes a form with an atom on another element's site, and such routes weren't sought systematically.", "For Mg in place of Cu, with one Cu vacancy, at the boundary: its route along the normal to [01-1] passes a form with an atom on another element's site, and such routes weren't sought systematically.", "For Mg in place of Cu, with one Cu vacancy, in the perfect crystal: its lowest form has an atom on another element's site, and might come apart. Such forms weren't sought systematically, so other cells may have one that was missed. In r²SCAN, at the relaxations' settings, it lies 0.79 eV under the lowest relaxed form with none, from which its barriers would be that much lower. Its routes don't pass that form, so its barriers assume equilibrium between the forms, and leaving it may take more.", "For Mg in place of Cu, with one Cu vacancy, in the perfect crystal: its route in any direction passes a form with an atom on another element's site, and such routes weren't sought systematically."]}, "run_times": ["search for forms and paths on the learned potential PET-MAD, 2 runs (95 to 143 atoms): 37 to 7,815 s each on 16 vCPUs (AMD EPYC).", "r²SCAN relaxations of forms, paths and saddles in the DFT code, 16 runs (95 to 143 atoms): 9 to 101 s each on one H100.", "force constants on the learned potential PET-MAD, from which DFT's optimiser starts, 14 runs (95 to 143 atoms): 22 to 228 s each on 8 vCPUs (AMD EPYC, Intel Xeon).", "search for forms and paths on the learned potential PET-MAD, 14 runs (95 to 143 atoms): 3 to 2,799 s each on 8 vCPUs (AMD EPYC, Intel Xeon).", "r²SCAN single point, with a search for lower electronic states, in the DFT code, 8 runs (143 atoms): 32 to 39 s each on one H100.", "PBEsol stresses of the perfect crystal, for its lattice, in the DFT code (6 atoms): 51 s on 16 vCPUs (AMD EPYC).", "PBEsol single point, with a search for lower electronic states, in the DFT code, 4 runs (143 atoms): 18 to 21 s each on one H100.", "RPBE stresses of the perfect crystal, for its lattice, in the DFT code (6 atoms): 49 s on 16 vCPUs (AMD EPYC).", "RPBE single point, with a search for lower electronic states, in the DFT code, 4 runs (143 atoms): 19 to 22 s each on one H100.", "r²SCAN single point, with a search for lower electronic states, in the DFT code (144 atoms): 30 s on one H200.", "PBEsol single point, with a search for lower electronic states, in the DFT code (144 atoms): 15 s on one H200.", "RPBE single point, with a search for lower electronic states, in the DFT code (144 atoms): 20 s on one H200.", "r²SCAN relaxations of forms, paths and saddles in the DFT code, 12 runs (95 atoms): 163 to 584 s each on 8 vCPUs (AMD EPYC 9755).", "r²SCAN single point, with a search for lower electronic states, in the DFT code, 8 runs (95 to 96 atoms): 247 to 579 s each on 8 vCPUs (AMD EPYC, AMD EPYC 9755).", "PBEsol single point, with a search for lower electronic states, in the DFT code, 5 runs (95 to 96 atoms): 120 to 202 s each on 8 vCPUs (AMD EPYC, AMD EPYC 9755).", "RPBE single point, with a search for lower electronic states, in the DFT code, 5 runs (95 to 96 atoms): 129 to 211 s each on 8 vCPUs (AMD EPYC, AMD EPYC 9755)."]}